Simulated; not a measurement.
{"material": "SrPd5", "structure_type": "space group P6/mmm", "space_group": "P6/mmm (191)", "method": "Plane-wave PAW DFT, on a perfect, fully ordered crystal. r²SCAN, PBEsol and RPBE each relaxed it at 0 K within its space group, and searched its primitive cell for a lower electronic or magnetic state. Each keeps its own lattice. The main method is r²SCAN, whose lattice and moments any further method takes, with no such search. Spin–orbit coupling is left out unless it's named. The values are thermal means at 295 K over the interpolated bands' Fermi surface, of both spins. ρλ is the resistivity times the mean free path if every state has the same path, and at equal specularity and reflection a lower one usually means that walls and grain boundaries cost less. Its mean is that of the mean conductivity. The ballistic conductance is per area of the named plane. Sheets are counted in the double-zone scheme where the space group sticks bands together. A separate HSE06 run did search for a lower state, and the doubts give its result. These values have no lab check of their own.", "conventional_cell_by_method": {"r²SCAN": {"a_A": 5.4112, "c_A": 4.3923}, "PBEsol": {"a_A": 5.3582, "c_A": 4.3613}, "RPBE": {"a_A": 5.5214, "c_A": 4.4823}}, "primitive_cell_in_r²SCAN": {"vectors_A": [[5.4112, 0.0, 0.0], [-2.7056, 4.6862, 0.0], [0.0, 0.0, 4.3923]], "fractional_sites": [["Sr", 0.0, 0.0, 0.0], ["Pd", 0.3333, 0.6667, 0.0], ["Pd", 0.6667, 0.3333, 0.0], ["Pd", 0.5, 0.0, 0.5], ["Pd", 0.0, 0.5, 0.5], ["Pd", 0.5, 0.5, 0.5]]}, "doubts": ["Some of these results are doubtful; see the notes after them."], "by_method": {"r²SCAN": {"rho_lambda_1e-16_ohm_m2": {"along a": 13.0, "along c": 7.28, "mean": 10.3}, "ballistic_conductance_1e15_S_m2": {"(0001)": 0.835, "(10-10)": 0.579, "(11-20)": 0.59, "(10-11)": 0.807, "mean over all planes": 0.727}, "area_of_both_spins_per_A2": 29.7, "mean_speed_1e5_m_s": 4.57, "states_per_eV_and_atom": 0.872}, "PBEsol": {"rho_lambda_1e-16_ohm_m2": {"along a": 12.3, "along c": 7.01, "mean": 9.81}, "ballistic_conductance_1e15_S_m2": {"(0001)": 0.873, "(10-10)": 0.615, "(11-20)": 0.627, "(10-11)": 0.844, "mean over all planes": 0.764}, "area_of_both_spins_per_A2": 31.2, "mean_speed_1e5_m_s": 4.47, "states_per_eV_and_atom": 0.883}, "RPBE": {"rho_lambda_1e-16_ohm_m2": {"along a": 13.4, "along c": 7.54, "mean": 10.7}, "ballistic_conductance_1e15_S_m2": {"(0001)": 0.806, "(10-10)": 0.561, "(11-20)": 0.571, "(10-11)": 0.78, "mean over all planes": 0.704}, "area_of_both_spins_per_A2": 28.7, "mean_speed_1e5_m_s": 4.11, "states_per_eV_and_atom": 1.01}, "r²SCAN with spin–orbit coupling": {"rho_lambda_1e-16_ohm_m2": {"along a": 13.4, "along c": 7.37, "mean": 10.5}, "ballistic_conductance_1e15_S_m2": {"(0001)": 0.826, "(10-10)": 0.566, "(11-20)": 0.575, "(10-11)": 0.792, "mean over all planes": 0.712}, "area_of_both_spins_per_A2": 29.0, "mean_speed_1e5_m_s": 4.44, "states_per_eV_and_atom": 0.878}, "LAK": {"rho_lambda_1e-16_ohm_m2": {"along a": 13.6, "along c": 7.52, "mean": 10.7}, "ballistic_conductance_1e15_S_m2": {"(0001)": 0.805, "(10-10)": 0.553, "(11-20)": 0.562, "(10-11)": 0.78, "mean over all planes": 0.701}, "area_of_both_spins_per_A2": 28.6, "mean_speed_1e5_m_s": 4.6, "states_per_eV_and_atom": 0.88}, "TASK": {"rho_lambda_1e-16_ohm_m2": {"along a": 13.4, "along c": 7.4, "mean": 10.5}, "ballistic_conductance_1e15_S_m2": {"(0001)": 0.819, "(10-10)": 0.562, "(11-20)": 0.572, "(10-11)": 0.792, "mean over all planes": 0.712}, "area_of_both_spins_per_A2": 29.0, "mean_speed_1e5_m_s": 4.82, "states_per_eV_and_atom": 0.83}, "HSE06": {"rho_lambda_1e-16_ohm_m2": {"along a": 14.4, "along c": 7.91, "mean": 11.3}, "ballistic_conductance_1e15_S_m2": {"(0001)": 0.767, "(10-10)": 0.525, "(11-20)": 0.528, "(10-11)": 0.738, "mean over all planes": 0.663}, "area_of_both_spins_per_A2": 27.0, "mean_speed_1e5_m_s": 5.74, "states_per_eV_and_atom": 0.673}}, "mean_rho_lambda": {"range_across_methods_as_percent_of_their_mean": 14.0, "over_copper's_in_the_same_functional": {"r²SCAN": 1.57, "PBEsol": 1.5, "RPBE": 1.54, "r²SCAN with spin–orbit coupling": 1.6, "LAK": 1.62, "TASK": 1.6, "HSE06": 1.72}}, "sheets_in_r²SCAN_at_0_K_with_at_least_1_percent_of_the_area": [{"copies": 1, "form": "open", "percent_of_the_area": 50.0, "mean_speed_1e5_m_s": 4.91}, {"copies": 1, "form": "open", "percent_of_the_area": 39.0, "mean_speed_1e5_m_s": 4.29}, {"copies": 1, "form": "closed, around holes", "percent_of_the_area": 3.5, "mean_speed_1e5_m_s": 4.15}, {"copies": 1, "form": "closed, around holes", "percent_of_the_area": 2.9, "mean_speed_1e5_m_s": 3.81}, {"copies": 1, "form": "closed, around holes", "percent_of_the_area": 2.3, "mean_speed_1e5_m_s": 4.29}, {"copies": 6, "form": "closed, around electrons", "percent_of_the_area": 1.5, "mean_speed_1e5_m_s": 3.78}], "percent_of_the_projected_states_within_0.1_eV_of_the_Fermi_level_in_r²SCAN": {"Sr s": 1, "Sr d": 1, "Pd s": 9, "Pd p": 2, "Pd d": 87}, "notes_on_the_results": {"doubts": ["In HSE06 the program warned of a possible lower state, with a gap or unpaired spins, though true metals can get that warning too. A search of the primitive cell found one 9.3 meV an atom lower, with moments of up to 0.30 µB. All other HSE06 values here are of the higher state. In HSE06 the lower one's mean ρλ is 15.1e-16 Ω m², or 1.33 times the higher one's. Hybrids tend to overstate metals' magnetism, and no finer mesh was tried, so the real crystal may have no such state."]}, "run_times": ["r²SCAN relaxation of the crystal, with a search for lower electronic states, in the DFT code (6 atoms): 66 s on 32 vCPUs (AMD EPYC).", "PBEsol relaxation of the crystal, with a search for lower electronic states, in the DFT code (6 atoms): 47 s on 32 vCPUs (AMD EPYC 9755).", "RPBE relaxation of the crystal, with a search for lower electronic states, in the DFT code (6 atoms): 39 s on 32 vCPUs (AMD EPYC 9755).", "r²SCAN Fermi surface, in the DFT code (6 atoms): 27 s on 16 vCPUs (AMD EPYC 9755).", "PBEsol Fermi surface, in the DFT code (6 atoms): 11 s on 16 vCPUs (Intel Xeon 6975P-C).", "RPBE Fermi surface, in the DFT code (6 atoms): 12 s on 16 vCPUs (AMD EPYC 9755).", "r²SCAN with spin–orbit coupling Fermi surface, in the DFT code (6 atoms): 54 s on 16 vCPUs (AMD EPYC 9755).", "LAK Fermi surface, in the DFT code (6 atoms): 18 s on 16 vCPUs (Intel Xeon 6975P-C).", "TASK Fermi surface, in the DFT code (6 atoms): 17 s on 16 vCPUs (Intel Xeon 6975P-C).", "HSE06 Fermi surface, in the DFT code (6 atoms): 52 s on 16 vCPUs (AMD EPYC 9755).", "HSE06 Fermi surface after a search for lower electronic states, in the DFT code (6 atoms): 326 s on 16 vCPUs (Intel Xeon 6975P-C)."]}